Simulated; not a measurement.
{"series": "Adsorption of oxidants on bare AlN(10-10)", "what_changes": "the oxidant", "about": "These values are gathered from the members' own records, and the series may have further members that aren't given here. A pair of members is compared in the methods that have both. The methods disagree on it if two put it in opposite orders, each by more than any stated margin, and it's otherwise too close to tell if one is within that margin. Signs are counted likewise. A percentage is null where the mean size is within the margin. Agreement between methods doesn't show that they're right.", "quantities": [{"quantity": "adsorption energy, in eV", "methods_and_checks": ["Plane-wave PAW DFT, with one adsorbate in a periodic slab's cell. A learned potential proposed the poses, r²SCAN+rVV10 relaxed the best, and the other functionals took its lowest structure, which they relaxed again on metals and left as it was elsewhere, so another form may be lower in them. Each value is for the lowest structure found in which the adsorbate stays whole, counted from the clean slab and the free adsorbate, and is negative for binding. A member that reacted in every start, or in effect in its lowest structure, is missing. Reactions weren't searched for and no barrier was calculated, so a member with no remark on a lower product may be only metastable too. Members can also differ in their cell, as each one's coverage shows, and unlike surfaces in their slab's thickness and in how fully they're ended."], "members": [{"member": "H2O2", "note": "1.1 per nm²; O bonded to the surface's Al at 1.91 Å, hydrogen-bonded; the search also met a lower product of a reaction, at -4.39 eV in r²SCAN+rVV10; its class is unchecked against measurements", "r²SCAN+rVV10": -1.88, "rev-vdW-DF2": -1.72, "RPBE-D3": -1.58, "HSE06-D3": -1.79, "ωB97M-V": -1.75}, {"member": "N2O", "note": "1.1 per nm²; O bonded to the surface's Al at 1.80 Å; its class is unchecked against measurements", "r²SCAN+rVV10": -1.77, "rev-vdW-DF2": -1.64, "RPBE-D3": -1.35, "HSE06-D3": -1.84, "ωB97M-V": -1.93}, {"member": "CO2", "note": "1.1 per nm²; C bonded to the surface's N at 1.38 Å; its class is unchecked against measurements", "r²SCAN+rVV10": -2.75, "rev-vdW-DF2": -2.51, "RPBE-D3": -2.19, "HSE06-D3": -2.78, "ωB97M-V": -2.79}], "agreement": {"margin": 0.05, "all methods": {"on_each_member's_sign": {"agree": 3, "disagree": 0}, "on_each_pair's_order": {"agree": 2, "disagree": 1}}, "rev-vdW-DF2 against r²SCAN+rVV10": {"on_each_member's_sign": {"agree": 3, "disagree": 0}, "on_each_pair's_order": {"agree": 3, "disagree": 0}, "mean_difference": 0.177, "mean_absolute_difference_as_percent_of_the_mean_size": 8.3, "mean_absolute_difference_in_changes_between_members_as_percent_of_their_mean_size": 11.2}, "RPBE-D3 against r²SCAN+rVV10": {"on_each_member's_sign": {"agree": 3, "disagree": 0}, "on_each_pair's_order": {"agree": 3, "disagree": 0}, "mean_difference": 0.427, "mean_absolute_difference_as_percent_of_the_mean_size": 20.0, "mean_absolute_difference_in_changes_between_members_as_percent_of_their_mean_size": 26.5}, "HSE06-D3 against r²SCAN+rVV10": {"on_each_member's_sign": {"agree": 3, "disagree": 0}, "on_each_pair's_order": {"agree": 2, "disagree": 0, "too_close_to_tell": 1}, "mean_difference": -0.00333, "mean_absolute_difference_as_percent_of_the_mean_size": 3.0, "mean_absolute_difference_in_changes_between_members_as_percent_of_their_mean_size": 16.3}, "ωB97M-V against r²SCAN+rVV10": {"on_each_member's_sign": {"agree": 3, "disagree": 0}, "on_each_pair's_order": {"agree": 2, "disagree": 1}, "mean_difference": -0.0233, "mean_absolute_difference_as_percent_of_the_mean_size": 5.2, "mean_absolute_difference_in_changes_between_members_as_percent_of_their_mean_size": 29.6}}}]}